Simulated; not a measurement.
{"formula": "Mn2Rh4GaGe", "space_group": "R-3m", "property": "Bader charges", "method": {"name": "r²SCAN, with Bader's analysis of the density", "program": "our DFT code", "known_error": "In our tests on over 100 crystals, our DFT code's and VASP's mean charges of an element differed by 0.01 e in the median, and by about 0.3 e at most, in perchlorates, where our DFT code's match a calculation with all the electrons."}, "notes": ["Sites are numbered by element in the order of the structure's list, and are given only where an element's atoms differ by 0.05 e or more.", "A Bader charge is not an oxidation state: in a salt it's usually smaller, and in an alloy it also counts how the atoms share the space.", "Our own script averages the atoms' charges, and gives any maximum of the density on a bond between two like atoms of a non-metal or metalloid to those atoms.", "Electrons between the atoms, as in an electride, count as an atom's unless the density has a maximum there.", "The remaining notes are on the crystal's structure and ground state.", "r²SCAN can give a metal moments that are too large, or that the real one lacks, and can choose the wrong order."], "values": {"mean_charges_e": {"Mn": 0.87, "Rh": -0.66, "Ga": 0.54, "Ge": 0.35}, "charges_of_unlike_sites_e": {"Rh1": -0.62, "Rh2": -0.7}, "mean_basin_volumes_Å3": {"Mn": 9.9, "Rh": 16.4, "Ga": 11.4, "Ge": 12.7}}, "structure": {"cell": {"a": 4.261, "c": 20.856}, "sites": [["Mn", "6c", 0, 0, 0.2515], ["Rh", "6c", 0, 0, 0.1261], ["Rh", "6c", 0, 0, 0.3764], ["Ga", "3a", 0, 0, 0], ["Ge", "3b", 0, 0, 0.5]], "relaxed_in": "r²SCAN", "starting_structure": "a guess, made by putting other elements into another crystal's structure, and relaxing or resizing it with learned potentials"}, "ground_state": {"method": "r²SCAN", "program": "our DFT code", "energy_above_hull_meV_per_atom": 0, "magnetic_order": "ferromagnetic"}, "run_times": {"this_property": ["Our DFT code, r²SCAN single point with Bader charges (8 atoms, 864 k-points, spin-polarised): 81 s on 4 vCPUs (AMD EPYC)."]}}